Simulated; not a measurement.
{"property": "segregation of a dopant, solute or vacancy to a planar fault", "host": "SiC", "host_structure": "4H", "fault": "single Shockley stacking fault (3,1) on (0 0 0 1)", "guest": "B on a site of Si, at a charge of −1", "series": ["Guests on sites of Si at the single Shockley stacking fault (3,1) on (0 0 0 1) in 4H-SiC"], "definition": "A segregation energy is that of the cell with the guest at a site, less that with it at the reference, 14.2 Å from the fault's middle. A negative one means that the fault binds the guest. The fault's numbers are Zhdanov's, counted towards the Si face. The cell has a uniform background of opposite charge, and no free carriers. The record is for this charge alone, which needn't be the stable one. The fault is polar: in r²SCAN an electron's potential energy steps by −0.009 eV across it, as the height rises towards the cation face. So a negative guest lies 0.009 eV higher anywhere below the fault, until free carriers screen the step. Its energies are shifted to count from the crystal on the other side, with the repeated cell's own field taken out. Every method takes r²SCAN's step, so they agree more than they otherwise would. The perfect crystal has two unlike sites, and the reference is the lower, which is hexagonal. Far from the fault the cubic one lies 0.039 eV higher in r²SCAN, and that much of such a site's energy isn't the fault's doing.", "method": "r²SCAN in VASP 6.6.1, with plane waves and PAW, in a fixed periodic cell of 288 sites, in which the faults lie 30 Å apart and the guest 10.7 Å from its images. The learned potential PET-MAD, which knows no charge, relaxed 24 starts, with the guest or its neighbours pushed off each site. r²SCAN relaxed every atom, from each ideal site, shaken and without symmetry. It took the PAW files C, Si and B, and our own optimiser moved the atoms. Any Bader charges are critic2's, on VASP's grid, and any moments are within the PAW spheres. The plane waves had a cutoff of 500 eV, with Gaussian smearing of 0.01 eV, and energies are taken to zero width. The k-mesh was 2×2×1, shifted off Γ. Each final structure was run with and without spin, unless it had closed shells and a gap of over 0.4 eV, and the lower state kept. HSE06 and PBEsol repeated the main sites as single points on r²SCAN's structures, at 500 and 500 eV. The structures were scaled by 1.001 for PBEsol, which brings the pure host to that functional's own volume. HSE06 began from r²SCAN's spin, at the one k-point (¼, ¼, ¼) and with a coarser grid for the orbitals, and its energies add r²SCAN's change from those to its own mesh and grid. There is no spin–orbit coupling, and no vibration or temperature. Neighbours are listed out to 2.30 Å, or to 1.22 times the nearest one's distance if that is more. The clean fault's and the perfect crystal's values are from smaller cells, with their own meshes and cutoffs. VASP's warning BRMIX is harmless where it comes from starting a charged cell with neutral atoms' densities.", "known_errors": "No segregation energy has been checked against a measurement. Wider or longer cells moved ten guests' energies by 0.003 eV (3%) on average, and at most by 0.019. A search with about three times the starts, and harder shakes, changed one of 32 cases drawn at random by over 0.01 eV: an interstitial H, by 0.08. None of those guests had a lone pair. Any checks and tests that are quoted were made in another program, our DFT code, on like cells. On 33 cases in semiconductors, the two programs' segregation energies differed on average by 0.005 eV (2%) in r²SCAN and 0.004 (2%) in HSE06, and at most by 0.04 of 1.5 eV.", "segregation_energy_on_the_site_nearest_the_fault's_middle_eV": {"r2SCAN": -0.014, "HSE06": -0.012, "PBEsol": -0.01}, "agreement": "A method is within 0.01 of zero, so the sign is unsure. They span 0.004, or 33% of their mean size.", "lowest_site_near_the_fault": {"height_ang": 1.57, "segregation_energy_eV": {"r2SCAN": -0.053, "HSE06": -0.056, "PBEsol": -0.05}}, "sites": [{"height_ang": -0.95, "segregation_energy_eV": {"r2SCAN": -0.014, "HSE06": -0.012, "PBEsol": -0.01}, "r2SCAN": {"without_the_guest": {"stacking": "cubic", "neighbours_ang": "3 C at 1.883, 1 C at 1.888"}, "neighbours_ang": "3 C at 1.764, 1 C at 1.774", "move_off_the_site_ang": 0.0, "bader_charge_e": 1.8, "gap_on_a_mesh_that_misses_the_band_edges_eV": 2.63}}, {"height_ang": 1.57, "segregation_energy_eV": {"r2SCAN": -0.053, "HSE06": -0.056, "PBEsol": -0.05}, "r2SCAN": {"without_the_guest": {"stacking": "hexagonal", "neighbours_ang": "3 C at 1.884, 1 C at 1.893"}, "neighbours_ang": "3 C at 1.765, 1 C at 1.785", "move_off_the_site_ang": 0.0, "bader_charge_e": 1.8, "gap_on_a_mesh_that_misses_the_band_edges_eV": 2.6}}, {"height_ang": -3.47, "segregation_energy_eV": {"r2SCAN": 0.045}, "r2SCAN": {"without_the_guest": {"stacking": "cubic", "neighbours_ang": "3 C at 1.882, 1 C at 1.888"}, "neighbours_ang": "4 C at 1.764", "move_off_the_site_ang": 0.01, "bader_charge_e": 1.8, "gap_on_a_mesh_that_misses_the_band_edges_eV": 2.56}}, {"height_ang": 4.09, "segregation_energy_eV": {"r2SCAN": 0.002}, "r2SCAN": {"without_the_guest": {"stacking": "hexagonal", "neighbours_ang": "3 C at 1.884, 1 C at 1.893"}, "neighbours_ang": "3 C at 1.765, 1 C at 1.774", "move_off_the_site_ang": 0.01, "bader_charge_e": 1.8, "gap_on_a_mesh_that_misses_the_band_edges_eV": 2.48}}, {"height_ang": -13.54, "segregation_energy_eV": {"r2SCAN": 0.048}, "r2SCAN": {"without_the_guest": {"stacking": "cubic", "neighbours_ang": "3 C at 1.882, 1 C at 1.888"}, "neighbours_ang": "4 C at 1.764", "move_off_the_site_ang": 0.01, "bader_charge_e": 1.8, "gap_on_a_mesh_that_misses_the_band_edges_eV": 2.24}}, {"height_ang": 14.16, "role": "the reference", "stands_at_eV": 0.0, "r2SCAN": {"without_the_guest": {"stacking": "hexagonal", "neighbours_ang": "3 C at 1.885, 1 C at 1.894"}, "neighbours_ang": "3 C at 1.765, 1 C at 1.782", "move_off_the_site_ang": 0.0, "bader_charge_e": 1.8, "gap_on_a_mesh_that_misses_the_band_edges_eV": 2.24}}], "clean_fault_r2SCAN": {"energy_mJ_per_m2": 15.1, "expansion_along_the_normal_ang": 0.001, "volume_for_each_site_ang3": 10.32}, "perfect_crystal_r2SCAN": {"space_group": "P6_3mc (186)", "unstrained_cell_to_which_the_indices_refer": {"a_ang": 3.076, "b_ang": 3.076, "c_ang": 10.071, "alpha": 90.0, "beta": 90.0, "gamma": 120.0}, "bulk_modulus_at_fixed_shape_and_sites_GPa": 228, "unstrained_gap_on_its_own_denser_mesh_eV": 2.61}, "structures_r2SCAN": {"about": "The atoms are those nearest the guest, in Å from it, with z along the fault's normal.", "cell_ang": [[9.228, -5.328, 0.0], [0.0, 10.655, 0.0], [-1.538, -0.888, 30.214]], "at_a_height_of_-0.95_ang": ["B 0.000 0.000 0.000", "C -1.442 -0.833 -0.582", "C 1.442 -0.832 -0.582", "C 0.001 1.666 -0.582", "C 0.000 0.000 1.774", "Si -1.517 -0.875 -2.462", "Si 0.000 1.751 -2.461", "Si 1.516 -0.875 -2.462", "Si 1.510 0.871 2.475", "Si -1.510 0.872 2.475", "Si 0.000 -1.744 2.475", "Si 1.512 2.625 -0.003", "Si 3.029 -0.003 -0.003", "Si -1.517 -2.621 -0.003", "Si 1.518 -2.621 -0.003", "Si -3.029 -0.003 -0.003", "Si -1.511 2.625 -0.003"], "at_the_reference": ["B 0.000 0.000 0.000", "C 1.442 0.834 -0.585", "C -0.001 -1.665 -0.585", "C -1.443 0.833 -0.585", "C 0.000 0.000 1.782", "Si 1.516 0.876 -2.463", "Si -0.001 -1.751 -2.463", "Si -1.518 0.876 -2.463", "Si 1.509 0.872 2.474", "Si -0.001 -1.743 2.473", "Si -1.511 0.872 2.473", "Si 3.028 0.001 0.000", "Si 1.514 -2.623 0.000", "Si 1.514 2.623 0.000", "Si -1.515 -2.623 0.000", "Si -3.029 0.001 0.000", "Si -1.515 2.623 0.000"]}, "run_times": ["r²SCAN relaxation of the perfect crystal, in VASP (8 atoms): 614 s on 16 vCPUs (AMD EPYC).", "r²SCAN relaxation of a fault, with single points of it and of the perfect crystal, in VASP, 2 runs (24 to 40 atoms): 473 to 1,213 s each on 32 vCPUs (AMD EPYC).", "a search of a guest's sites and forms on the learned potential PET-MAD (288 atoms): 138 s on 16 vCPUs (Intel Xeon).", "r²SCAN runs of the wide cell without a guest, in VASP, 2 runs (288 atoms): 997 to 6,084 s each on 32 vCPUs (AMD EPYC).", "r²SCAN relaxation and single point of a guest at one site, in VASP, 6 runs (288 atoms): 3,401 to 5,178 s each on 32 vCPUs (AMD EPYC).", "HSE06 single points on r²SCAN's structures, in VASP, 3 runs (288 atoms): 2,422 to 3,199 s each on 32 vCPUs (AMD EPYC).", "PBEsol search for the perfect crystal's volume, in VASP (8 atoms): 41 s on 16 vCPUs (AMD EPYC).", "PBEsol single points on r²SCAN's structures, in VASP, 3 runs (288 atoms): 368 to 468 s each on 32 vCPUs (AMD EPYC)."]}